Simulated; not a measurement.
{"formula": "As6O13", "space_group": "P2_1/m", "property": "effective masses", "method": {"name": "r²SCAN without spin–orbit coupling or phonons, as the bare bands' conductivity masses, averaged over each edge's carriers at 300 K", "program": "The DFT code and BoltzTraP2 26.3.1", "known_error": "We have no test on bands as narrow as its holes', whose masses depend strongly on the functional, and whose real carriers often hop as small polarons, while in our tests the electrons' masses of 12 semiconductors were 8% off HSE06's."}, "notes": ["A carrier's mass is the harmonic mean over directions.", "The distance to the next band is the least at one k-point, among the states within 0.1 eV of the edge.", "Coordinates of k are in the reciprocal axes of the conventional cell.", "The remaining notes are on the crystal's structure and ground state.", "The gap in r²SCAN is typically 20 to 30% too narrow, by our tests."], "caution": "Some of these results are doubtful; see the notes after them.", "structure": {"cell": {"a": 6.753, "b": 6.787, "c": 9.42, "beta": 91.31}, "sites": [["As", "2a", 0, 0, 0], ["As", "2b", 0.5, 0, 0], ["As", "2c", 0, 0, 0.5], ["As", "2e", 0.2259, 0.25, 0.2766], ["As", "2e", 0.2496, 0.25, 0.7441], ["As", "2e", 0.734, 0.25, 0.7452], ["O", "2e", 0.0162, 0.25, 0.4195], ["O", "2e", 0.0439, 0.25, 0.1382], ["O", "2e", 0.4923, 0.25, 0.6767], ["O", "2e", 0.5069, 0.25, 0.0712], ["O", "2e", 0.9899, 0.25, 0.8321], ["O", "4f", 0.1877, 0.0509, 0.6278], ["O", "4f", 0.1959, 0.5523, 0.3731], ["O", "4f", 0.2883, 0.0562, 0.8815], ["O", "4f", 0.3058, 0.5516, 0.1276]], "relaxed_in": "r²SCAN", "starting_structure": "a guess, made by putting other elements into another crystal's structure, and relaxing or resizing it with learned potentials"}, "values": {"electron_mass_mₑ": 0.39, "electron_masses_by_direction_mₑ": {"at 4° from [101]": 0.37, "along b": 0.39, "at 15° from [10−1]": 0.42}, "electron_density_of_states_mass_mₑ": 0.39, "effective_density_of_conduction_states_at_300_K_per_cm3": 6.1e+18, "conduction_bottom_at": "Γ", "distance_to_the_next_conduction_band_eV": 1.65, "hole_mass_mₑ": 3.1, "hole_masses_by_direction_mₑ": {"along [101]": 2.0, "along b": 2.1, "at 19° from [10−1]": 41}, "hole_density_of_states_mass_mₑ": 8.5, "effective_density_of_valence_states_at_300_K_per_cm3": 6.2e+20, "valence_top_at": "near k = (0.17, 0.3, −0.17)", "distance_to_the_next_valence_band_eV": 0.0}, "ground_state": {"method": "r²SCAN", "program": "dft", "energy_above_hull_meV_per_atom": 166, "magnetic_order": "none"}, "notes_on_the_results": {"notes": ["HSE06 puts the valence top at zone-boundary point k = (0.5, 0.5, 0), so the holes' masses may differ from these."]}, "run_times": {"this_property": ["r²SCAN single point with band energies, 6 runs (38 atoms, 24 k-points): from 27 s (bands at 42 k-points) to 2.0 min (bands at 320 k-points) on 16 vCPUs, summing to 8.6 min.", "r²SCAN single point with band energies (38 atoms, 24 k-points, bands at 1 k-point): 18 s on 4 vCPUs (Intel Xeon).", "BoltzTraP2, band interpolation and Boltzmann transport (38 atoms, 7 bands, 782 irreducible k-points): 17 s on 4 vCPUs (Intel Xeon).", "Together these used 2.3 vCPU-hours."]}}